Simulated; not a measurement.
{"series": "The (001) films of MoSi2 (C11b) with both faces ending in Si that, as cut, lies 1.29 Å above the next layer, of Mo, with F on the upper face", "what_changes": "the thickness", "about": "These values are gathered from the members' own records, and the series may have further members that aren't given here. A pair of members is compared in the methods that have both. The methods disagree on it if two put it in opposite orders, each by more than any stated margin, and it's otherwise too close to tell if one is within that margin. Signs are counted likewise. A percentage is null where the mean size is within the margin. Agreement between methods doesn't show that they're right.", "quantities": [{"quantity": "the ballistic conductance per area along [010], in 1/(fΩ m²)", "methods_and_checks": ["Plane-wave DFT in VASP, for perfect, free-standing cuts through the crystal, relaxed in r²SCAN, and scaled to each other method's lattice. The cover has one atom in each repeat of the bare film, or 9.7 per nm². It's perfectly ordered, so it changes the bands but scatters nothing. Its atoms lie 3.2 Å apart, in rows that are 3.2 Å apart and run at 0° to [010] and 45° to [110]. Sizes are nominal. The ballistic conductance counts the open channels at 300 K, and isn't a resistivity. It hasn't been checked against measurements."], "members": [{"member": "0.78 nm, of Mo2FSi4", "note": "Of the bare film. In r²SCAN, PBEsol and RPBE the conductance changes by over half within 0.1 eV of the chemical potential, so a small error in the levels would move it much.", "r²SCAN": 0.502, "PBEsol": 0.594, "RPBE": 0.566}, {"member": "1.17 nm, of Mo3FSi6", "r²SCAN": 0.348, "PBEsol": 0.375, "RPBE": 0.356}], "agreement": {"margin": 0.003, "all methods": {"on_each_member's_sign": {"agree": 2, "disagree": 0}, "on_each_pair's_order": {"agree": 1, "disagree": 0}}, "PBEsol against r²SCAN": {"on_each_member's_sign": {"agree": 2, "disagree": 0}, "on_each_pair's_order": {"agree": 1, "disagree": 0}, "mean_difference": 0.0595, "mean_absolute_difference_as_percent_of_the_mean_size": 14.0, "mean_absolute_difference_in_changes_between_members_as_percent_of_their_mean_size": 42.2}, "RPBE against r²SCAN": {"on_each_member's_sign": {"agree": 2, "disagree": 0}, "on_each_pair's_order": {"agree": 1, "disagree": 0}, "mean_difference": 0.036, "mean_absolute_difference_as_percent_of_the_mean_size": 8.5, "mean_absolute_difference_in_changes_between_members_as_percent_of_their_mean_size": 36.4}}}, {"quantity": "the ballistic conductance per area along [110], in 1/(fΩ m²)", "methods_and_checks": ["Plane-wave DFT in VASP, for perfect, free-standing cuts through the crystal, relaxed in r²SCAN, and scaled to each other method's lattice. The cover has one atom in each repeat of the bare film, or 9.7 per nm². It's perfectly ordered, so it changes the bands but scatters nothing. Its atoms lie 3.2 Å apart, in rows that are 3.2 Å apart and run at 0° to [010] and 45° to [110]. Sizes are nominal. The ballistic conductance counts the open channels at 300 K, and isn't a resistivity. It hasn't been checked against measurements."], "members": [{"member": "0.78 nm, of Mo2FSi4", "note": "Of the bare film. In r²SCAN, PBEsol and RPBE the conductance changes by over half within 0.1 eV of the chemical potential, so a small error in the levels would move it much.", "r²SCAN": 0.494, "PBEsol": 0.571, "RPBE": 0.549}, {"member": "1.17 nm, of Mo3FSi6", "r²SCAN": 0.342, "PBEsol": 0.374, "RPBE": 0.35}], "agreement": {"margin": 0.003, "all methods": {"on_each_member's_sign": {"agree": 2, "disagree": 0}, "on_each_pair's_order": {"agree": 1, "disagree": 0}}, "PBEsol against r²SCAN": {"on_each_member's_sign": {"agree": 2, "disagree": 0}, "on_each_pair's_order": {"agree": 1, "disagree": 0}, "mean_difference": 0.0545, "mean_absolute_difference_as_percent_of_the_mean_size": 13.0, "mean_absolute_difference_in_changes_between_members_as_percent_of_their_mean_size": 29.6}, "RPBE against r²SCAN": {"on_each_member's_sign": {"agree": 2, "disagree": 0}, "on_each_pair's_order": {"agree": 1, "disagree": 0}, "mean_difference": 0.0315, "mean_absolute_difference_as_percent_of_the_mean_size": 7.5, "mean_absolute_difference_in_changes_between_members_as_percent_of_their_mean_size": 30.9}}}, {"quantity": "the adsorption energy over half a molecule, in eV", "methods_and_checks": ["Plane-wave DFT in VASP, for perfect, free-standing cuts through the crystal, relaxed in r²SCAN, and scaled to each other method's lattice. The cover has one atom in each repeat of the bare film, or 9.7 per nm². It's perfectly ordered, so it changes the bands but scatters nothing. Its atoms lie 3.2 Å apart, in rows that are 3.2 Å apart and run at 0° to [010] and 45° to [110]. Sizes are nominal. The ballistic conductance counts the open channels at 300 K, and isn't a resistivity. It hasn't been checked against measurements."], "members": [{"member": "0.78 nm, of Mo2FSi4", "note": "Of the bare film. In r²SCAN, PBEsol and RPBE the conductance changes by over half within 0.1 eV of the chemical potential, so a small error in the levels would move it much.", "r²SCAN": -4.53, "PBEsol": -4.33, "RPBE": -4.1}, {"member": "1.17 nm, of Mo3FSi6", "r²SCAN": -4.54, "PBEsol": -4.34, "RPBE": -4.1}], "agreement": {"margin": 0.03, "all methods": {"on_each_member's_sign": {"agree": 2, "disagree": 0}, "on_each_pair's_order": {"agree": 0, "disagree": 0, "too_close_to_tell": 1}}, "PBEsol against r²SCAN": {"on_each_member's_sign": {"agree": 2, "disagree": 0}, "on_each_pair's_order": {"agree": 0, "disagree": 0, "too_close_to_tell": 1}, "mean_difference": 0.2, "mean_absolute_difference_as_percent_of_the_mean_size": 4.4, "mean_absolute_difference_in_changes_between_members_as_percent_of_their_mean_size": null}, "RPBE against r²SCAN": {"on_each_member's_sign": {"agree": 2, "disagree": 0}, "on_each_pair's_order": {"agree": 0, "disagree": 0, "too_close_to_tell": 1}, "mean_difference": 0.435, "mean_absolute_difference_as_percent_of_the_mean_size": 9.6, "mean_absolute_difference_in_changes_between_members_as_percent_of_their_mean_size": null}}}]}